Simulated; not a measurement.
{"material": "F-43m InAs(111)A on P6₃/mmc MoS₂(0001)", "family": "junctions of semiconductors and insulators", "design": {"substrate": "MoS2", "film": "InAs", "fit": 1}, "method": "One abrupt interface between two stoichiometric slabs in vacuum, at 0 K, with the film strained to the substrate. Indices are on the axes of each space group's standard setting. Each crystal was relaxed beforehand in r²SCAN+rVV10 in VASP. The learned potential PET-MAD ranked its faces and endings, and with D3 chose the arrangement, and but for magnetic metals and some other magnets set the film's thinning and inner displacements and each slab's far face, which DFT holds as they are. r²SCAN+rVV10 in our DFT code (PAW, 480 eV, dipole correction) relaxed up to 6 Å on each side of the interface, and the same atoms of each slab alone, for up to three pairs of endings. The values are those of the pair with the highest work of separation less the cost of its two cuts, which is the potential's less what the bare slabs gain in DFT. Band edges are those of the unstrained bulk crystals in HSE06, plus any spin–orbit shift from r²SCAN in VASP, lined up by the atoms' potentials in each slab's middle, and followed to the interface along any field there.", "check_against_measurements": {"summary": "The valence offsets were compared with published measurements on 103 pairs, whatever face was measured, and the conduction offsets on 40, many of them derived from measured gaps. They were 0.91 and 0.93 eV off (root mean square). Half of the valence offsets were within 0.38 eV, but 19 missed by over 1 eV, and the worst by 3.9 eV. Sorted afterwards, those with a face that is said to be made neutral by a partly filled plane, or with a warning of a field, did no better than predicting no change, and those with a gap of over 6 eV were about 1.2 eV off. The work and the dipole are unchecked. About a fifth of the library was added after this comparison: most of its magnets, ordered alloys and semimetals, every crystal of over 24 atoms, and those with Pr, Nd or a noble gas.", "properties": {"valence offset": {"bar": "missed, with a mean error in a change of 0.92 eV, against a bar of 0.35 and 1.76 for predicting no change", "least_change_taken_as_resolved": "0.95 eV"}, "conduction offset": {"bar": "missed, with a mean error in a change of 0.70 eV, against a bar of 0.35 and 1.42 for predicting no change", "least_change_taken_as_resolved": "0.95 eV"}}}, "known_limit": "Our DFT code often warns that a k-mesh, which is shifted off Γ, lacks the crystal's symmetry. For 107 bulk crystals with that warning, the HSE06 gaps were within 0.1 eV of VASP's. Its effect on the slabs is untested.", "warnings": ["Nothing tests how far the two crystals would react in time, or whether this interface could be grown. Other faces, endings or oxygen contents can give very different values."], "caution": "Some of these results are doubtful; see the notes after them.", "substrate": {"formula": "MoS2", "space_group": "P6_3/mmc", "lattice_lengths_A": [3.175, 3.175, 12.402], "face": "(0001)", "cells_in_the_ending": 1, "outer_planes_before_relaxing": "S, Mo at 1.6 Å", "on_the_relaxed_bare_face": "each element's outermost atom lies at a depth of 0.0 Å for S and 1.6 Å for Mo", "hse06_gap_eV": 1.45, "r2scan_rvv10_gap_without_spin_orbit_coupling_eV": 1.01, "spin_orbit_coupling_included": true, "bare_ionisation_energy_eV": 5.73, "bare_electron_affinity_eV": 4.29}, "film": {"formula": "InAs", "space_group": "F-43m", "lattice_lengths_A": [6.088, 6.088, 6.088], "face": "(111)A", "cells_in_the_ending": 4, "outer_planes_before_relaxing": "In₃, As₄ at 0.9 Å", "on_the_relaxed_bare_face": "each element's outermost atom lies at a depth of 0.0 Å for In and 0.1 Å for As", "note": "The lattice lengths are the unstrained crystal's, and the bare levels the strained film's.", "hse06_gap_eV": 0.29, "r2scan_rvv10_gap_without_spin_orbit_coupling_eV": 0.12, "spin_orbit_coupling_included": true, "bare_ionisation_energy_eV": 4.37, "bare_electron_affinity_eV": 4.08}, "fit": "4 cells of InAs(111)A on 7 of MoS₂(0001), with [1-10] along [5-4-10], in 61.1 Å² and 140 atoms; the film is strained by −2.4% and −2.4% in the plane and +1.7% along its normal", "values": {"valence_offset_eV": 1.02, "conduction_offset_eV": -0.14, "work_of_separation_J_per_m2": 0.37, "shortest_distance_across_A": 3.21, "interface_dipole_eV": -0.34, "alignment": "between types I and II, as the two conduction edges are nearly level"}, "standard_errors": {}, "definitions": {"valence_offset_eV": "The film's valence edge less the substrate's.", "conduction_offset_eV": "The film's conduction edge less the substrate's.", "work_of_separation_J_per_m2": "The energy to part the interface into two relaxed slabs, with the film still strained.", "shortest_distance_across_A": "The shortest distance between an atom of the substrate and one of the film.", "interface_dipole_eV": "How far joining raises the film's levels against the substrate's, from where a common vacuum level puts them."}, "search": ["the learned potential PET-MAD, with D3's dispersion, relaxed 32 placings of 2 pairs of endings, and has a work of separation of 0.46 J/m² for this one", "MoS₂ ends, before relaxing and in one cell of its face, in S, Mo at 1.6 Å", "InAs(111)A is made neutral by a partly filled outer plane, and ends, before relaxing and in 4 cells of its face, in In₃, As₄ at 0.9 Å"], "other_endings": ["in the same DFT with InAs ending in As, In₄ at 2.6 Å, which ranks 0.31 J/m² behind: valence offset +0.20 eV, conduction offset −0.95 eV, dipole −0.46 eV and work of separation 0.15 J/m², with a bare ionisation energy of 5.07 eV for InAs and As–S nearest across (its joined cell's furthest atom, of As, moved 2.53 Å; less sure, for a rearranged joined cell and a rearranged bare slab)"], "bonding": "shortest distance across 3.21 Å (In–S, the film's atom first); contacts within 1.17 times their covalent radii and 0.7 Å of both atoms' shortest: none", "structure": {"cell_A": [[-1.587, 8.248, 0.0], [-6.35, -5.499, 0.0], [0.0, 0.0, 61.44]], "symbols": "S Mo S S Mo S S Mo S S Mo S S Mo S S Mo S S Mo S S Mo S S Mo S S Mo S S Mo S S Mo S S Mo S S Mo S S Mo S S Mo S S Mo S S Mo S S Mo S S Mo S S Mo S S Mo S S Mo S S Mo S S Mo S S Mo S S Mo S S Mo S In As As As As In In In In As As As As In In In In As As As As In In In In As As As As In In In In As As As As In In In In As As As As In In In In As As As As In In In", "substrate_atoms": 84, "positions_from_the_learned_potential_A": [[-3.18, -1.83, 6.75], [-4.76, -0.92, 8.31], [-3.18, -1.83, 9.86], [-4.76, -0.92, 12.91], [-3.17, -1.83, 14.47], [-4.76, -0.92, 16.02], [-3.17, -1.83, 19.11], [-4.76, -0.92, 20.67], [-3.17, -1.83, 22.23], [-4.76, -0.94, 25.24], [-3.17, -1.85, 26.8], [-4.75, -0.93, 28.35], [-4.76, 0.92, 6.75], [-6.35, 1.83, 8.31], [-4.76, 0.92, 9.86], [-6.35, 1.83, 12.91], [-4.76, 0.92, 14.47], [-6.35, 1.83, 16.02], [-4.76, 0.92, 19.11], [-6.35, 1.83, 20.67], [-4.76, 0.92, 22.23], [-6.35, 1.82, 25.24], [-4.76, 0.9, 26.79], [-6.35, 1.8, 28.35], [-1.59, 0.92, 6.75], [-3.18, 1.83, 8.31], [-1.59, 0.92, 9.86], [-3.17, 1.83, 12.91], [-1.59, 0.92, 14.47], [-3.17, 1.83, 16.02], [-1.59, 0.92, 19.11], [-3.17, 1.83, 20.67], [-1.59, 0.92, 22.23], [-3.18, 1.82, 25.23], [-1.59, 0.9, 26.79], [-3.18, 1.82, 28.33], [-3.18, 3.67, 6.75], [-4.76, 4.58, 8.31], [-3.18, 3.67, 9.86], [-4.76, 4.58, 12.91], [-3.17, 3.67, 14.47], [-4.76, 4.58, 16.02], [-3.17, 3.67, 19.11], [-4.76, 4.58, 20.67], [-3.17, 3.67, 22.23], [-4.77, 4.57, 25.24], [-3.18, 3.65, 26.79], [-4.76, 4.55, 28.35], [-6.35, 3.67, 6.75], [-6.35, -3.67, 8.31], [-6.35, 3.67, 9.86], [-6.35, -3.67, 12.91], [-6.35, 3.67, 14.47], [-6.35, -3.67, 16.02], [-6.35, 3.67, 19.11], [-6.35, -3.67, 20.67], [-6.35, 3.67, 22.23], [-6.35, -3.67, 25.24], [-6.36, 3.64, 26.8], [-6.37, -3.67, 28.35], [-6.35, -1.83, 6.75], [-1.59, 4.58, 8.31], [-6.35, -1.83, 9.86], [-1.59, 4.58, 12.91], [-6.35, -1.83, 14.47], [-1.59, 4.58, 16.02], [-6.35, -1.83, 19.11], [-1.59, 4.58, 20.67], [-6.35, -1.83, 22.23], [-1.58, 4.57, 25.24], [-6.36, -1.84, 26.81], [-1.6, 4.57, 28.35], [-1.59, 6.42, 6.75], [-1.59, -0.92, 8.31], [-1.59, 6.42, 9.86], [-1.59, -0.92, 12.91], [-1.59, 6.42, 14.47], [-1.59, -0.92, 16.02], [-1.59, 6.42, 19.11], [-1.59, -0.92, 20.67], [-1.59, 6.42, 22.23], [-1.59, -0.93, 25.24], [-1.59, 6.4, 26.8], [-1.58, -0.92, 28.35], [-4.05, -0.62, 54.69], [-4.12, 5.86, 53.15], [-3.3, 1.57, 53.14], [-6.33, -1.07, 53.15], [-7.23, 3.04, 53.61], [-1.63, 6.38, 52.37], [-0.79, 2.01, 52.38], [-4.05, -0.63, 51.81], [-5.0, 3.47, 52.38], [-1.67, 6.25, 49.68], [-0.87, 2.13, 49.68], [-4.05, -0.62, 49.32], [-4.84, 3.5, 49.68], [-5.64, 1.21, 48.67], [-4.84, -2.91, 48.67], [-1.67, -0.16, 48.67], [-2.46, 3.96, 48.67], [-5.64, 1.21, 46.04], [-4.84, -2.91, 46.04], [-1.67, -0.16, 46.04], [-2.46, 3.96, 46.04], [-3.26, 1.67, 45.09], [-4.05, 5.8, 45.09], [-7.23, 3.05, 45.09], [-6.43, -1.08, 45.09], [-3.26, 1.67, 42.46], [-4.05, 5.8, 42.46], [-7.22, 3.05, 42.46], [-6.43, -1.08, 42.46], [-0.88, 2.13, 41.52], [-1.67, 6.26, 41.52], [-4.84, 3.51, 41.52], [-4.05, -0.62, 41.52], [-0.88, 2.13, 38.89], [-1.67, 6.26, 38.89], [-4.84, 3.51, 38.89], [-4.05, -0.62, 38.89], [-4.84, -2.91, 37.95], [-5.64, 1.21, 37.95], [-2.46, 3.96, 37.95], [-1.67, -0.16, 37.95], [-4.83, -2.9, 35.31], [-5.64, 1.21, 35.34], [-2.45, 3.99, 35.34], [-1.65, -0.15, 35.34], [-4.03, 5.82, 34.34], [-3.24, 1.68, 34.44], [-6.43, -1.06, 34.34], [-7.21, 3.04, 34.34], [-3.65, 5.92, 31.72], [-3.23, 1.69, 31.8], [-6.69, -0.77, 31.71], [-7.3, 2.68, 31.71], [-0.65, 2.16, 31.48], [-4.12, -0.76, 31.47], [-4.92, 3.68, 31.49]], "relaxed_positions_A": [[-3.18, -1.83, 6.75], [-4.76, -0.92, 8.31], [-3.18, -1.83, 9.86], [-4.76, -0.92, 12.91], [-3.17, -1.83, 14.47], [-4.76, -0.92, 16.02], [-3.17, -1.83, 19.11], [-4.76, -0.92, 20.67], [-3.17, -1.83, 22.23], [-4.76, -0.94, 25.29], [-3.17, -1.85, 26.84], [-4.75, -0.92, 28.4], [-4.76, 0.92, 6.75], [-6.35, 1.83, 8.31], [-4.76, 0.92, 9.86], [-6.35, 1.83, 12.91], [-4.76, 0.92, 14.47], [-6.35, 1.83, 16.02], [-4.76, 0.92, 19.11], [-6.35, 1.83, 20.67], [-4.76, 0.92, 22.23], [-6.35, 1.82, 25.28], [-4.76, 0.9, 26.83], [-6.34, 1.81, 28.39], [-1.59, 0.92, 6.75], [-3.18, 1.83, 8.31], [-1.59, 0.92, 9.86], [-3.17, 1.83, 12.91], [-1.59, 0.92, 14.47], [-3.17, 1.83, 16.02], [-1.59, 0.92, 19.11], [-3.17, 1.83, 20.67], [-1.59, 0.92, 22.23], [-3.17, 1.82, 25.27], [-1.59, 0.9, 26.83], [-3.17, 1.82, 28.37], [-3.18, 3.67, 6.75], [-4.76, 4.58, 8.31], [-3.18, 3.67, 9.86], [-4.76, 4.58, 12.91], [-3.17, 3.67, 14.47], [-4.76, 4.58, 16.02], [-3.17, 3.67, 19.11], [-4.76, 4.58, 20.67], [-3.17, 3.67, 22.23], [-4.77, 4.57, 25.28], [-3.17, 3.65, 26.83], [-4.76, 4.55, 28.39], [-6.35, 3.67, 6.75], [-6.35, -3.67, 8.31], [-6.35, 3.67, 9.86], [-6.35, -3.67, 12.91], [-6.35, 3.67, 14.47], [-6.35, -3.67, 16.02], [-6.35, 3.67, 19.11], [-6.35, -3.67, 20.67], [-6.35, 3.67, 22.23], [-6.35, -3.67, 25.29], [-6.35, 3.65, 26.84], [-6.36, -3.67, 28.4], [-6.35, -1.83, 6.75], [-1.59, 4.58, 8.31], [-6.35, -1.83, 9.86], [-1.59, 4.58, 12.91], [-6.35, -1.83, 14.47], [-1.59, 4.58, 16.02], [-6.35, -1.83, 19.11], [-1.59, 4.58, 20.67], [-6.35, -1.83, 22.23], [-1.58, 4.57, 25.28], [-6.35, -1.84, 26.85], [-1.6, 4.57, 28.4], [-1.59, 6.42, 6.75], [-1.59, -0.92, 8.31], [-1.59, 6.42, 9.86], [-1.59, -0.92, 12.91], [-1.59, 6.42, 14.47], [-1.59, -0.92, 16.02], [-1.59, 6.42, 19.11], [-1.59, -0.92, 20.67], [-1.59, 6.42, 22.23], [-1.59, -0.93, 25.28], [-1.59, 6.4, 26.84], [-1.58, -0.92, 28.4], [-4.03, -0.59, 54.72], [-4.1, 5.9, 53.18], [-3.28, 1.6, 53.17], [-6.31, -1.03, 53.18], [-7.21, 3.07, 53.64], [-1.61, 6.42, 52.4], [-0.77, 2.05, 52.4], [-4.03, -0.6, 51.84], [-4.98, 3.5, 52.4], [-1.65, 6.29, 49.7], [-0.85, 2.16, 49.7], [-4.03, -0.59, 49.35], [-4.82, 3.54, 49.71], [-5.62, 1.25, 48.69], [-4.82, -2.88, 48.69], [-1.65, -0.13, 48.69], [-2.44, 4.0, 48.69], [-5.62, 1.25, 46.06], [-4.82, -2.88, 46.06], [-1.65, -0.13, 46.06], [-2.44, 4.0, 46.06], [-3.24, 1.71, 45.12], [-4.03, 5.83, 45.12], [-7.2, 3.08, 45.12], [-6.41, -1.04, 45.12], [-3.24, 1.71, 42.49], [-4.03, 5.83, 42.49], [-7.2, 3.08, 42.49], [-6.41, -1.04, 42.49], [-0.86, 2.16, 41.55], [-1.65, 6.29, 41.55], [-4.82, 3.54, 41.55], [-4.03, -0.59, 41.55], [-0.85, 2.16, 38.92], [-1.65, 6.29, 38.92], [-4.82, 3.54, 38.92], [-4.03, -0.59, 38.92], [-4.82, -2.88, 37.98], [-5.62, 1.25, 37.98], [-2.44, 4.0, 37.98], [-1.65, -0.13, 37.98], [-4.83, -2.91, 35.33], [-5.63, 1.22, 35.36], [-2.45, 4.0, 35.36], [-1.65, -0.14, 35.36], [-4.03, 5.83, 34.36], [-3.24, 1.7, 34.45], [-6.43, -1.06, 34.37], [-7.21, 3.03, 34.36], [-3.67, 5.92, 31.71], [-3.23, 1.72, 31.78], [-6.67, -0.77, 31.72], [-7.34, 2.62, 31.71], [-0.63, 2.16, 31.55], [-4.11, -0.75, 31.54], [-4.98, 3.69, 31.56]], "largest_force_eV_per_A": 0.013}, "notes_on_the_results": {"warnings": ["InAs's bare levels, and so the dipole, are those of its partly filled plane, and may be far from a real surface's. So may the line-up, where the crystals hardly bond.", "r²SCAN all but closes InAs's gap, so its edges are less sure."]}, "run_times": ["structure search with the learned potential PET-MAD and D3 (140 atoms): 238 s on 16 vCPUs (AMD EPYC).", "r²SCAN+rVV10 potentials and edges of a bulk crystal in our DFT code, 2 runs (2 to 6 atoms): 4 to 5 s each on 16 vCPUs (AMD EPYC, Intel Xeon).", "HSE06 band edges of a bulk crystal in our DFT code, 2 runs (2 to 6 atoms): 6 s each on 16 vCPUs (AMD EPYC).", "r²SCAN+rVV10 relaxation of a slab in our DFT code, 6 runs (56 to 140 atoms): 41 to 861 s each on 16 vCPUs (AMD EPYC).", "r²SCAN+rVV10 single point of a slab in our DFT code, 5 runs (56 to 140 atoms): 61 to 342 s each on 16 vCPUs (AMD EPYC, Intel Xeon)."]}